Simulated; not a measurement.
{"material": "Cmcm Sr₂Ta₂O₇(010) on R-3m CuAlO₂(01-12)", "family": "junctions of semiconductors and insulators", "design": {"substrate": "CuAlO2", "film": "Sr2Ta2O7", "fit": 1}, "method": "One abrupt interface between two stoichiometric slabs in vacuum, at 0 K, with the film strained to the substrate. Indices are on the axes of each space group's standard setting. Each crystal was relaxed beforehand in r²SCAN+rVV10 in VASP. The learned potential PET-MAD ranked its faces and endings, and with D3 chose the arrangement, and but for magnetic metals and some other magnets set the film's thinning and inner displacements and each slab's far face, which DFT holds as they are. r²SCAN+rVV10 in our DFT code (PAW, 480 eV, dipole correction) relaxed up to 6 Å on each side of the interface, and the same atoms of each slab alone, for up to three pairs of endings. The values are those of the pair with the highest work of separation less the cost of its two cuts, which is the potential's less what the bare slabs gain in DFT. Band edges are those of the unstrained bulk crystals in HSE06, plus any spin–orbit shift from r²SCAN in VASP, lined up by the atoms' potentials in each slab's middle, and followed to the interface along any field there.", "check_against_measurements": {"summary": "The valence offsets were compared with published measurements on 103 pairs, whatever face was measured, and the conduction offsets on 40, many of them derived from measured gaps. They were 0.91 and 0.93 eV off (root mean square). Half of the valence offsets were within 0.38 eV, but 19 missed by over 1 eV, and the worst by 3.9 eV. Sorted afterwards, those with a face that is said to be made neutral by a partly filled plane, or with a warning of a field, did no better than predicting no change, and those with a gap of over 6 eV were about 1.2 eV off. The work and the dipole are unchecked. About a fifth of the library was added after this comparison: most of its magnets, ordered alloys and semimetals, every crystal of over 24 atoms, and those with Pr, Nd or a noble gas.", "properties": {"valence offset": {"bar": "missed, with a mean error in a change of 0.92 eV, against a bar of 0.35 and 1.76 for predicting no change", "least_change_taken_as_resolved": "0.95 eV"}, "conduction offset": {"bar": "missed, with a mean error in a change of 0.70 eV, against a bar of 0.35 and 1.42 for predicting no change", "least_change_taken_as_resolved": "0.95 eV"}}}, "known_limit": "Our DFT code often warns that a k-mesh, which is shifted off Γ, lacks the crystal's symmetry. For 107 bulk crystals with that warning, the HSE06 gaps were within 0.1 eV of VASP's. Its effect on the slabs is untested.", "warnings": ["Nothing tests how far the two crystals would react in time, or whether this interface could be grown. Other faces, endings or oxygen contents can give very different values."], "caution": "Some of these results are doubtful; see the notes after them.", "substrate": {"formula": "CuAlO2", "space_group": "R-3m", "lattice_lengths_A": [2.834, 2.834, 16.945], "face": "(01-12)", "cells_in_the_ending": 1, "outer_planes_before_relaxing": "O, CuAl at 0.5 Å, O at 1.0 Å, O at 2.4 Å", "on_the_relaxed_bare_face": "each element's outermost atom lies at a depth of 0.0 Å for O, 0.5 Å for Cu and 0.6 Å for Al", "hse06_gap_eV": 3.5, "r2scan_rvv10_gap_without_spin_orbit_coupling_eV": 2.24, "spin_orbit_coupling_included": true, "bare_ionisation_energy_eV": 5.93, "bare_electron_affinity_eV": 2.43}, "film": {"formula": "Sr2Ta2O7", "space_group": "Cmcm", "lattice_lengths_A": [3.955, 27.185, 5.689], "face": "(010)", "cells_in_the_ending": 1, "outer_planes_before_relaxing": "SrO₂, TaO at 1.6 Å", "on_the_relaxed_bare_face": "each element's outermost atom lies at a depth of 0.0 Å for O, 0.5 Å for Sr and 1.2 Å for Ta", "note": "The lattice lengths are the unstrained crystal's, and the bare levels the strained film's.", "hse06_gap_eV": 4.36, "r2scan_rvv10_gap_without_spin_orbit_coupling_eV": 3.43, "spin_orbit_coupling_included": true, "bare_ionisation_energy_eV": 7.6, "bare_electron_affinity_eV": 3.24}, "fit": "3 cells of Sr₂Ta₂O₇(010) on 4 of CuAlO₂(01-12), with [001] along [2-1-10], in 66.7 Å² and 260 atoms; the film is strained by −0.4% and −0.9% in the plane and +0.6% along its normal", "values": {"valence_offset_eV": -3.22, "conduction_offset_eV": -2.36, "work_of_separation_J_per_m2": 0.76, "shortest_distance_across_A": 2.04, "interface_dipole_eV": -1.55, "alignment": "staggered (type II), with the lower conduction edge in Sr₂Ta₂O₇ and the higher valence edge in CuAlO₂"}, "standard_errors": {}, "definitions": {"valence_offset_eV": "The film's valence edge less the substrate's.", "conduction_offset_eV": "The film's conduction edge less the substrate's.", "work_of_separation_J_per_m2": "The energy to part the interface into two relaxed slabs, with the film still strained.", "shortest_distance_across_A": "The shortest distance between an atom of the substrate and one of the film.", "interface_dipole_eV": "How far joining raises the film's levels against the substrate's, from where a common vacuum level puts them."}, "search": ["the learned potential PET-MAD, with D3's dispersion, relaxed 32 placings, and has a work of separation of 0.87 J/m² for this one", "CuAlO₂ ends, before relaxing and in one cell of its face, in O, CuAl at 0.5 Å, O at 1.0 Å, O at 2.4 Å", "Sr₂Ta₂O₇ ends, before relaxing and in one cell of its face, in SrO₂, TaO at 1.6 Å"], "other_endings": [], "bonding": "shortest distance across 2.04 Å (O–Al, the film's atom first); contacts within 1.17 times their covalent radii and 0.7 Å of both atoms' shortest: O–Al 3.0 per nm² at 2.04–2.12 Å, Sr–O 3.0 per nm² at 2.37–2.39 Å, Sr–Cu 1.5 per nm² at 2.85 Å, Ta–Cu 1.5 per nm² at 3.34 Å", "structure": {"cell_A": [[5.669, 0.0, 0.0], [0.0, 11.761, 0.0], [0.0, 0.0, 57.6]], "symbols": "O Cu Al O O Cu Al O O Cu Al O O Cu Al O O Cu Al O O Cu Al O O Cu Al O O Cu Al O O Cu Al O O Cu Al O O Cu Al O O Cu Al O O Cu Al O O Cu Al O O Cu Al O O Cu Al O O Cu Al O O Cu Al O O Cu Al O O Cu Al O O Cu Al O O Cu Al O O Cu Al O O Cu Al O O Cu Al O O Cu Al O O Cu Al O O Cu Al O O Cu Al O O Cu Al O O Cu Al O O Cu Al O Sr O O Ta O O O Ta Sr O O O O Sr Ta O O O Ta O O Sr Sr O O Ta O O O Ta Sr O O O O Sr Ta O O O Ta O O Sr Sr O O Ta O O O Ta Sr O O O O Sr Ta O O O Ta O O Sr Sr O O Ta O O O Ta Sr O O O O Sr Ta O O O Ta O O Sr Sr O O Ta O O O Ta Sr O O O O Sr Ta O O O Ta O O Sr Sr O O Ta O O O Ta Sr O O O O Sr Ta O O O Ta O O Sr", "substrate_atoms": 128, "positions_from_the_learned_potential_A": [[1.42, 2.82, 6.84], [1.42, 1.03, 7.33], [5.67, 3.79, 7.41], [1.42, 5.09, 7.75], [5.67, 3.54, 9.24], [0.0, 1.75, 9.71], [1.42, 4.71, 9.68], [5.67, 5.85, 10.19], [1.42, 4.25, 11.54], [1.42, 2.47, 12.05], [0.0, 5.41, 12.05], [1.42, 0.68, 12.57], [0.0, 4.94, 13.89], [0.0, 3.15, 14.41], [1.42, 0.21, 14.41], [0.0, 1.36, 14.92], [1.42, 5.62, 16.24], [1.42, 3.83, 16.76], [0.0, 0.89, 16.76], [1.42, 2.04, 17.28], [0.0, 0.42, 18.6], [0.0, 4.51, 19.12], [1.42, 1.57, 19.12], [0.0, 2.73, 19.6], [1.41, 1.12, 20.94], [1.41, 5.24, 21.54], [0.0, 2.3, 21.44], [1.41, 3.44, 21.94], [5.64, 1.86, 23.27], [5.65, 0.07, 23.6], [1.39, 2.98, 23.86], [5.66, 4.06, 24.31], [1.42, 8.7, 6.84], [1.42, 6.91, 7.33], [5.67, 9.67, 7.41], [1.42, 10.97, 7.75], [5.67, 9.42, 9.24], [0.0, 7.63, 9.71], [1.42, 10.59, 9.68], [5.67, 11.73, 10.19], [1.42, 10.14, 11.54], [1.42, 8.35, 12.05], [0.0, 11.29, 12.05], [1.42, 6.56, 12.57], [0.0, 10.82, 13.89], [0.0, 9.03, 14.41], [1.42, 6.09, 14.41], [0.0, 7.24, 14.92], [1.42, 11.5, 16.24], [1.42, 9.71, 16.76], [0.0, 6.77, 16.76], [1.42, 7.92, 17.28], [0.0, 6.3, 18.6], [0.0, 10.4, 19.12], [1.42, 7.45, 19.12], [0.0, 8.61, 19.63], [1.42, 7.0, 21.0], [1.39, 11.08, 21.44], [0.01, 8.16, 21.54], [1.42, 9.3, 21.97], [0.0, 7.76, 23.47], [0.0, 5.88, 23.83], [1.42, 9.02, 23.9], [0.01, 10.15, 24.18], [4.25, 2.82, 6.84], [4.25, 1.03, 7.33], [2.83, 3.79, 7.41], [4.25, 5.09, 7.75], [2.83, 3.54, 9.24], [2.84, 1.75, 9.71], [4.25, 4.71, 9.68], [2.83, 5.85, 10.19], [4.25, 4.25, 11.54], [4.25, 2.47, 12.05], [2.83, 5.41, 12.05], [4.25, 0.68, 12.57], [2.83, 4.94, 13.89], [2.83, 3.15, 14.41], [4.25, 0.21, 14.41], [2.83, 1.36, 14.92], [4.25, 5.62, 16.24], [4.25, 3.83, 16.76], [2.83, 0.89, 16.76], [4.25, 2.04, 17.28], [2.83, 0.42, 18.6], [2.83, 4.51, 19.12], [4.25, 1.57, 19.12], [2.83, 2.73, 19.6], [4.25, 1.13, 20.93], [4.25, 5.26, 21.5], [2.82, 2.31, 21.44], [4.25, 3.46, 21.89], [2.85, 1.87, 23.26], [2.87, 0.07, 23.39], [4.26, 3.09, 23.71], [2.84, 4.03, 24.35], [4.25, 8.7, 6.84], [4.25, 6.91, 7.33], [2.83, 9.67, 7.41], [4.25, 10.97, 7.75], [2.83, 9.42, 9.24], [2.84, 7.63, 9.71], [4.25, 10.59, 9.68], [2.83, 11.73, 10.19], [4.25, 10.14, 11.54], [4.25, 8.35, 12.05], [2.83, 11.29, 12.05], [4.25, 6.56, 12.57], [2.83, 10.82, 13.89], [2.83, 9.03, 14.41], [4.25, 6.09, 14.41], [2.83, 7.24, 14.92], [4.25, 11.5, 16.24], [4.25, 9.71, 16.76], [2.83, 6.77, 16.76], [4.25, 7.92, 17.28], [2.83, 6.3, 18.6], [2.83, 10.4, 19.12], [4.25, 7.45, 19.12], [2.83, 8.61, 19.63], [4.25, 7.02, 20.99], [4.29, 11.09, 21.42], [2.84, 8.16, 21.54], [4.26, 9.3, 21.97], [2.84, 7.77, 23.51], [2.83, 5.89, 23.9], [4.27, 9.03, 23.89], [2.85, 10.18, 24.13], [0.11, 9.44, 50.24], [4.38, 11.4, 50.75], [1.5, 11.4, 50.76], [2.94, 11.4, 49.64], [2.94, 9.44, 49.26], [4.32, 11.4, 47.9], [1.54, 11.4, 47.91], [0.1, 11.4, 46.68], [2.94, 9.44, 46.65], [0.1, 9.44, 46.45], [4.35, 11.4, 45.18], [1.52, 11.4, 45.18], [2.93, 1.6, 43.91], [0.1, 1.6, 43.72], [2.93, 11.4, 43.67], [4.4, 11.42, 42.46], [1.47, 11.38, 42.46], [0.1, 1.6, 41.11], [0.1, 11.4, 40.81], [4.42, 11.39, 39.52], [1.45, 11.41, 39.53], [2.93, 1.6, 39.33], [0.1, 11.4, 37.35], [4.28, 9.45, 37.15], [1.59, 9.43, 37.15], [2.93, 9.44, 35.87], [2.93, 11.4, 35.57], [4.31, 1.58, 34.22], [1.56, 1.62, 34.22], [0.1, 9.44, 33.01], [2.93, 11.4, 32.96], [0.1, 11.4, 32.78], [4.35, 9.44, 31.51], [1.52, 9.44, 31.5], [2.9, 11.41, 30.25], [0.12, 11.42, 30.02], [2.93, 9.48, 30.02], [4.37, 9.57, 28.75], [1.53, 9.51, 28.71], [0.19, 11.37, 27.15], [0.05, 9.36, 27.05], [4.2, 1.69, 25.99], [1.37, 1.9, 25.7], [2.82, 11.33, 26.26], [0.11, 1.6, 50.24], [4.38, 3.56, 50.75], [1.5, 3.56, 50.76], [2.94, 3.56, 49.64], [2.94, 1.6, 49.26], [4.32, 3.56, 47.9], [1.54, 3.56, 47.91], [0.1, 3.56, 46.68], [2.94, 1.6, 46.65], [0.1, 1.6, 46.45], [4.35, 3.56, 45.18], [1.52, 3.56, 45.18], [2.93, 5.52, 43.91], [0.1, 5.52, 43.72], [2.93, 3.56, 43.67], [4.4, 3.57, 42.46], [1.47, 3.54, 42.46], [0.1, 5.52, 41.11], [0.1, 3.56, 40.81], [4.42, 3.55, 39.52], [1.45, 3.57, 39.53], [2.93, 5.52, 39.33], [0.1, 3.56, 37.35], [4.28, 1.61, 37.15], [1.59, 1.59, 37.15], [2.93, 1.6, 35.87], [2.93, 3.56, 35.57], [4.31, 5.5, 34.22], [1.56, 5.54, 34.22], [0.1, 1.6, 33.01], [2.93, 3.56, 32.96], [0.1, 3.56, 32.78], [4.35, 1.6, 31.51], [1.52, 1.6, 31.5], [2.94, 3.54, 30.19], [0.1, 3.53, 30.05], [2.95, 1.59, 30.0], [4.45, 1.54, 28.8], [1.57, 1.59, 28.66], [0.04, 3.58, 27.46], [0.06, 1.64, 26.99], [4.23, 5.76, 26.12], [1.5, 5.77, 26.07], [2.87, 3.72, 26.75], [0.11, 5.52, 50.24], [4.38, 7.48, 50.75], [1.5, 7.48, 50.76], [2.94, 7.48, 49.64], [2.94, 5.52, 49.26], [4.32, 7.48, 47.9], [1.54, 7.48, 47.91], [0.1, 7.48, 46.68], [2.94, 5.52, 46.65], [0.1, 5.52, 46.45], [4.35, 7.48, 45.18], [1.52, 7.48, 45.18], [2.93, 9.44, 43.91], [0.1, 9.44, 43.72], [2.93, 7.48, 43.67], [4.4, 7.5, 42.46], [1.47, 7.46, 42.46], [0.1, 9.44, 41.11], [0.1, 7.48, 40.81], [4.42, 7.47, 39.52], [1.45, 7.49, 39.53], [2.93, 9.44, 39.33], [0.1, 7.48, 37.35], [4.28, 5.53, 37.15], [1.59, 5.51, 37.15], [2.93, 5.52, 35.87], [2.93, 7.48, 35.57], [4.31, 9.42, 34.22], [1.56, 9.46, 34.22], [0.1, 5.52, 33.01], [2.93, 7.48, 32.96], [0.1, 7.48, 32.78], [4.35, 5.52, 31.51], [1.52, 5.52, 31.5], [2.94, 7.5, 30.09], [0.09, 7.48, 30.15], [2.93, 5.5, 30.07], [4.38, 5.47, 28.84], [1.52, 5.46, 28.79], [0.05, 7.49, 27.73], [0.05, 5.56, 27.14], [4.25, 9.04, 25.98], [1.45, 8.96, 25.92], [2.87, 7.43, 27.18]], "relaxed_positions_A": [[1.42, 2.82, 6.84], [1.42, 1.03, 7.33], [5.67, 3.79, 7.41], [1.42, 5.09, 7.75], [5.67, 3.54, 9.24], [0.0, 1.75, 9.71], [1.42, 4.71, 9.68], [5.67, 5.85, 10.19], [1.42, 4.25, 11.54], [1.42, 2.47, 12.05], [0.0, 5.41, 12.05], [1.42, 0.68, 12.57], [0.0, 4.94, 13.89], [0.0, 3.15, 14.41], [1.42, 0.21, 14.41], [0.0, 1.36, 14.92], [1.42, 5.62, 16.24], [1.42, 3.83, 16.76], [0.0, 0.89, 16.76], [1.42, 2.04, 17.28], [0.0, 0.42, 18.6], [0.0, 4.51, 19.12], [1.42, 1.57, 19.12], [0.0, 2.73, 19.61], [1.41, 1.11, 20.94], [1.42, 5.22, 21.51], [0.0, 2.28, 21.44], [1.41, 3.43, 21.95], [5.65, 1.83, 23.28], [5.66, 0.05, 23.63], [1.4, 2.98, 23.82], [5.66, 4.04, 24.33], [1.42, 8.7, 6.84], [1.42, 6.91, 7.33], [5.67, 9.67, 7.41], [1.42, 10.97, 7.75], [5.67, 9.42, 9.24], [0.0, 7.63, 9.71], [1.42, 10.59, 9.68], [5.67, 11.73, 10.19], [1.42, 10.14, 11.54], [1.42, 8.35, 12.05], [0.0, 11.29, 12.05], [1.42, 6.56, 12.57], [0.0, 10.82, 13.89], [0.0, 9.03, 14.41], [1.42, 6.09, 14.41], [0.0, 7.24, 14.92], [1.42, 11.5, 16.24], [1.42, 9.71, 16.76], [0.0, 6.77, 16.76], [1.42, 7.92, 17.28], [0.0, 6.3, 18.6], [0.0, 10.4, 19.12], [1.42, 7.45, 19.12], [0.0, 8.61, 19.65], [1.42, 7.0, 21.0], [1.39, 11.06, 21.4], [0.01, 8.14, 21.53], [1.42, 9.29, 21.99], [0.0, 7.74, 23.49], [-0.0, 5.87, 23.82], [1.42, 9.0, 23.89], [0.01, 10.13, 24.23], [4.25, 2.82, 6.84], [4.25, 1.03, 7.33], [2.83, 3.79, 7.41], [4.25, 5.09, 7.75], [2.83, 3.54, 9.24], [2.84, 1.75, 9.71], [4.25, 4.71, 9.68], [2.83, 5.85, 10.19], [4.25, 4.25, 11.54], [4.25, 2.47, 12.05], [2.83, 5.41, 12.05], [4.25, 0.68, 12.57], [2.83, 4.94, 13.89], [2.83, 3.15, 14.41], [4.25, 0.21, 14.41], [2.83, 1.36, 14.92], [4.25, 5.62, 16.24], [4.25, 3.83, 16.76], [2.83, 0.89, 16.76], [4.25, 2.04, 17.28], [2.83, 0.42, 18.6], [2.83, 4.51, 19.12], [4.25, 1.57, 19.12], [2.83, 2.73, 19.61], [4.25, 1.12, 20.94], [4.25, 5.24, 21.49], [2.83, 2.3, 21.44], [4.25, 3.44, 21.91], [2.85, 1.85, 23.27], [2.85, 0.04, 23.38], [4.26, 3.06, 23.72], [2.84, 4.01, 24.35], [4.25, 8.7, 6.84], [4.25, 6.91, 7.33], [2.83, 9.67, 7.41], [4.25, 10.97, 7.75], [2.83, 9.42, 9.24], [2.84, 7.63, 9.71], [4.25, 10.59, 9.68], [2.83, 11.73, 10.19], [4.25, 10.14, 11.54], [4.25, 8.35, 12.05], [2.83, 11.29, 12.05], [4.25, 6.56, 12.57], [2.83, 10.82, 13.89], [2.83, 9.03, 14.41], [4.25, 6.09, 14.41], [2.83, 7.24, 14.92], [4.25, 11.5, 16.24], [4.25, 9.71, 16.76], [2.83, 6.77, 16.76], [4.25, 7.92, 17.28], [2.83, 6.3, 18.6], [2.83, 10.4, 19.12], [4.25, 7.45, 19.12], [2.83, 8.61, 19.65], [4.25, 7.01, 21.0], [4.28, 11.06, 21.39], [2.84, 8.15, 21.53], [4.26, 9.29, 21.98], [2.85, 7.75, 23.51], [2.83, 5.87, 23.88], [4.27, 9.01, 23.88], [2.84, 10.16, 24.15], [0.1, 9.44, 50.28], [4.38, 11.39, 50.78], [1.5, 11.39, 50.79], [2.94, 11.39, 49.67], [2.93, 9.44, 49.3], [4.32, 11.4, 47.94], [1.53, 11.4, 47.94], [0.1, 11.4, 46.71], [2.93, 9.44, 46.69], [0.09, 9.44, 46.48], [4.34, 11.4, 45.21], [1.51, 11.39, 45.21], [2.93, 1.6, 43.94], [0.09, 1.59, 43.76], [2.93, 11.4, 43.71], [4.39, 11.41, 42.49], [1.47, 11.38, 42.49], [0.09, 1.6, 41.14], [0.09, 11.4, 40.84], [4.42, 11.38, 39.56], [1.44, 11.41, 39.56], [2.93, 1.6, 39.36], [0.09, 11.4, 37.38], [4.28, 9.45, 37.19], [1.58, 9.43, 37.19], [2.93, 9.44, 35.9], [2.93, 11.4, 35.6], [4.3, 1.58, 34.26], [1.56, 1.61, 34.26], [0.09, 9.44, 33.04], [2.93, 11.4, 32.99], [0.09, 11.4, 32.81], [4.34, 9.44, 31.54], [1.51, 9.43, 31.54], [2.9, 11.41, 30.3], [0.11, 11.41, 30.01], [2.93, 9.47, 30.04], [4.37, 9.54, 28.79], [1.52, 9.49, 28.75], [0.16, 11.37, 27.19], [0.05, 9.35, 27.03], [4.22, 1.71, 25.98], [1.39, 1.87, 25.76], [2.82, 11.35, 26.19], [0.1, 1.6, 50.28], [4.38, 3.55, 50.78], [1.5, 3.55, 50.79], [2.94, 3.55, 49.67], [2.93, 1.6, 49.3], [4.32, 3.55, 47.94], [1.53, 3.56, 47.94], [0.1, 3.56, 46.71], [2.93, 1.6, 46.69], [0.09, 1.6, 46.48], [4.34, 3.56, 45.21], [1.51, 3.55, 45.21], [2.93, 5.52, 43.94], [0.09, 5.52, 43.76], [2.93, 3.56, 43.71], [4.39, 3.57, 42.49], [1.47, 3.54, 42.49], [0.09, 5.52, 41.14], [0.09, 3.55, 40.84], [4.42, 3.54, 39.56], [1.44, 3.57, 39.56], [2.93, 5.52, 39.36], [0.09, 3.56, 37.38], [4.28, 1.61, 37.19], [1.58, 1.58, 37.19], [2.93, 1.6, 35.9], [2.93, 3.56, 35.6], [4.3, 5.5, 34.26], [1.56, 5.53, 34.26], [0.09, 1.6, 33.04], [2.93, 3.56, 32.99], [0.09, 3.56, 32.81], [4.34, 1.6, 31.54], [1.51, 1.59, 31.54], [2.93, 3.53, 30.25], [0.1, 3.52, 30.06], [2.94, 1.58, 30.02], [4.42, 1.53, 28.82], [1.54, 1.58, 28.72], [0.05, 3.57, 27.5], [0.06, 1.63, 27.01], [4.24, 5.75, 26.13], [1.5, 5.76, 26.09], [2.88, 3.72, 26.72], [0.1, 5.52, 50.28], [4.38, 7.47, 50.78], [1.5, 7.47, 50.79], [2.94, 7.47, 49.67], [2.93, 5.52, 49.3], [4.32, 7.48, 47.94], [1.53, 7.48, 47.94], [0.1, 7.48, 46.71], [2.93, 5.52, 46.69], [0.09, 5.52, 46.48], [4.34, 7.48, 45.21], [1.51, 7.47, 45.21], [2.93, 9.44, 43.94], [0.09, 9.44, 43.76], [2.93, 7.48, 43.71], [4.39, 7.49, 42.49], [1.47, 7.46, 42.49], [0.09, 9.44, 41.14], [0.09, 7.47, 40.84], [4.42, 7.46, 39.56], [1.44, 7.49, 39.56], [2.93, 9.44, 39.36], [0.09, 7.48, 37.38], [4.28, 5.53, 37.19], [1.58, 5.5, 37.19], [2.93, 5.52, 35.9], [2.93, 7.48, 35.6], [4.3, 9.42, 34.26], [1.56, 9.45, 34.26], [0.09, 5.52, 33.04], [2.93, 7.48, 32.99], [0.09, 7.48, 32.81], [4.34, 5.52, 31.54], [1.51, 5.51, 31.54], [2.93, 7.49, 30.15], [0.09, 7.49, 30.15], [2.93, 5.49, 30.09], [4.37, 5.47, 28.87], [1.52, 5.47, 28.82], [0.05, 7.49, 27.74], [0.05, 5.55, 27.15], [4.24, 9.01, 26.0], [1.46, 8.94, 25.94], [2.87, 7.41, 27.18]], "largest_force_eV_per_A": 0.034}, "notes_on_the_results": {"warnings": ["The joined cell has rearranged, moving an atom of Sr in Sr₂Ta₂O₇ by 1.5 Å, and another search could end elsewhere."]}, "run_times": ["structure search with the learned potential PET-MAD and D3 (260 atoms): 872 s on 16 vCPUs (AMD EPYC).", "r²SCAN+rVV10 potentials and edges of a bulk crystal in our DFT code, 2 runs (4 to 22 atoms): 5 to 7 s each on 16 vCPUs (AMD EPYC).", "HSE06 band edges of a bulk crystal in our DFT code (4 atoms): 6 s on 16 vCPUs (AMD EPYC).", "HSE06 band edges of a bulk crystal in our DFT code (22 atoms): 16 s on 60 vCPUs (Intel Xeon).", "r²SCAN+rVV10 relaxation of a slab in our DFT code, 3 runs (128 to 260 atoms): 142 to 2,316 s each on 16 vCPUs (AMD EPYC, Intel Xeon).", "r²SCAN+rVV10 single point of a slab in our DFT code, 3 runs (128 to 260 atoms): 64 to 410 s each on 16 vCPUs (AMD EPYC)."]}